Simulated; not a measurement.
{"film": "amorphous In–Ga–Zn oxide (In:Ga:Zn = 1:3:2)", "defect": "one added F", "series": "Added F atoms in amorphous In–Ga–Zn oxide (In:Ga:Zn = 1:3:2), from site to site", "method": "Plane-wave PAW DFT in our DFT code, at the one k-point (¼, ¼, ¼) and at the film's own fixed lattice. r²SCAN found the structures, with the middle of a smooth cutoff at 330 eV in the searches and then at 540 eV. HSE06, DD-PBE0 and HISS are single points at those structures, at 510 eV. DD-PBE0 has 1/ε∞ = 0.294 of exact exchange, by the film's calculated ε∞, and HISS is a double range-separated hybrid. An even number of electrons was relaxed without spin, and then tested for a lower magnetic state in r²SCAN, but not in the hybrids. \"HSE06, relaxed\" is no single point, but has each structure converged again in HSE06. At each charge DFT relaxed starting structures about the site. Where a first round of those gave a form of the wanted sort, with an even number of electrons, a learned potential proposed more. The lowest form of that sort was taken, which needn't be the lowest in the cell. Where hops were searched, it then settled, step by step, into any lower minimum that it reaches with its charge kept, either over less than 0.2 eV or, if that minimum is no hop away, by a way no higher than its lowest hop. The film wasn't annealed about it. Only the ion F⁻ was searched, between the film's atoms or in the place of an O that it pushes out. The first starts lay within about 3.5 Å of the chosen O, and were followed wherever they relaxed to. A hop moves the defect by over 1.5 Å, or changes which anions are bonded to each other. It keeps its charge all the way, and in r²SCAN has a barrier back of at least 0.15 eV. Ways on which the charge leaves for a band weren't aimed at, and don't count. A move of under 2.5 Å counts only if the ion both loses a metal and gains one. Changing places with an O was hardly searched. A hop may only cross the void that it's in, and leaving that can take several times as much, so the lowest doesn't show how mobile it is. A hop's barrier is r²SCAN's highest saddle over the start, with no zero-point energy or correction for images. Where it has several, those within 0.1 eV of that one were tested too, and some lower ones, as where its prefactor is large. Its rate adds the waiting time over any of them that lengthens the wait by a quarter or more in some method. An untested one may still be the slowest. A rate is along that one way, and counts no time in any minimum but the start. A hop's end may fall further. A single hop may be undone, so these aren't the activation energies of diffusion. Climbing-image nudged elastic bands (NEBs) ran towards the likeliest neighbouring minima. A saddle was sought at each hump, and any that converged was relaxed down both sides, until saddles, or NEBs with no hump, joined the two ends, or a few rounds had run. The lowest hops found are given, with each sort of end in turn. Rates are from harmonic transition-state theory with quantum modes and no thermal expansion, times Skodje and Truhlar's tunnelling factor for a parabolic barrier. A prefactor is one saddle's rate divided by exp(−barrier/kT), so it includes the zero-point energy, which the barrier leaves out. Every method's rate has r²SCAN's prefactor, in which any other mode within 15 cm⁻¹ of zero counts as 15. The modes are the whole cell's, at the lower cutoff. Structures and charges are r²SCAN's. A way that was still unjoined after a few rounds of NEBs was dropped, unless those put it under every joined hop, in which case more were run. In, Ga and Zn count as bonded to O, F or N within 2.65, 2.35 and 2.5 Å, and to Cl within 0.35 more. Two anions are bonded within 2.1 Å, or 2.3 with Cl. A metal's count of O leaves out an added O₂. Its bond to O is broken or made if it passes that length by 0.15 Å on both sides.", "film's_making": "The film is modelled by 8 cubic, periodic and stoichiometric cells of 168 atoms, with no surface and no hydrogen of their own. A learned potential cooled each from a melt, at 10 K/ps from 1,900 to 700 K, at no pressure. r²SCAN relaxed the cells to zero pressure, though a cube keeps a shear stress of about 1 GPa, and aged them: it put a vacancy (neutral, and +2) or a proton at each O, or a hydride beside each metal atom, relaxed, undid that and relaxed again, and kept any form that was over 0.04 eV lower with no O–O or metal–metal bond. A wider search can still find lower ones. A sputtered or ALD film isn't made so, and its structure may differ.", "known_errors": "At 14 sites of seven such defects in two compositions, r²SCAN's search was repeated with about twice the starts and paths. Two, of F and Cl in an O's place, found lower starts and hadn't ended. Of the others' 14 lowest barriers, eight stayed within 0.05 eV, and six fell, by 3 to 23%, so a lower hop is often missed. Converged again in cells four times as large, in r²SCAN at the lower cutoff, 13 barriers moved by 0.06 eV (root mean square; 4% of their mean), and one of them by about 20%. Another, which moves 26 atoms, didn't converge there. At the same structures, 94 r²SCAN barriers, none of them O₂'s, differed in VASP by 0.05 eV (root mean square; 4% of their mean), and the oxide ion's by 9%. Against the RPA at the same structures, 131 barriers of F, Cl, N₂ and the oxide ion differed by 8% in r²SCAN, 4% in HSE06, 5% in DD-PBE0 and 14% in HISS (root mean squares, over their mean of 1.3 eV). These defects' prefactors weren't tested, and nor was the harmonic approximation.", "lab_check": "We know of no measured barrier or rate that is surely this defect's, so these values are unchecked.", "cell": {"atoms": "In12 Ga36 Zn24 O96", "side_Å": 12.84, "film's_density_g/cm³": 5.48}, "site": "cell 8, site 108, an O that was chosen at random, apart from its cell's others", "charges": [{"charge": "−1", "start": {"it_is": "a fluoride ion", "its_anions": [{"atom": "F", "its_metals_(and_how_many_O_each_has)": "Ga at 1.97 Å (5 O), Ga at 2.20 Å (4 O)", "Bader_charge_e": -0.81}]}, "search": "63 relaxations at neighbouring places, 42 NEBs and 53 saddles, some of which may be the same", "hops": [{"hop": "F moves to another place", "its_move_Å": 4.17, "its_metals": {"kept": "none", "lost": "Ga2", "gained": "GaZn"}, "saddles_on_the_way": 2, "film's_change": {"furthest_move": "F by 4.17 Å", "move_over_0.5_Å": "1 F, 5 O, 1 Ga and 1 Zn", "bonds_broken": "2 Ga–O and 2 Zn–O", "bonds_made": "1 In–O and 1 Zn–O"}, "saddle": {"its_unstable_mode_moves_most": "F", "its_anions": [{"atom": "F", "its_metals_(and_how_many_O_each_has)": "Zn at 1.95 Å (4 O), Ga at 2.00 Å (4 O), Zn at 2.30 Å (4 O), Zn at 2.47 Å (4 O)", "Bader_charge_e": -0.8}], "atoms_within_3.5_Å_of_the_moving_F_xyz": "F 0.00 0.00 0.00; Zn 0.43 1.79 0.66; Ga -1.14 -0.83 -1.41; Zn -0.75 -1.27 1.77; O -1.75 -1.63 0.14; O 0.18 0.64 2.37; Zn 1.81 0.06 -1.68; O 0.11 -0.07 -2.51; O 2.10 1.61 -0.40; O 2.12 -1.77 -0.86; O -0.36 3.15 -0.68; O -2.79 0.03 -1.90; O 0.91 -2.06 2.60", "imaginary_wavenumber_cm⁻¹": 54}, "end": {"it_is": "a fluoride ion", "its_anions": [{"atom": "F", "its_metals_(and_how_many_O_each_has)": "Zn at 1.93 Å (3 O), Ga at 2.00 Å (4 O)", "Bader_charge_e": -0.8}]}, "end_over_the_start_eV": {"r²SCAN": 0.24, "HSE06": 0.31, "DD-PBE0": 0.33, "HISS": 0.35, "HSE06, relaxed": 0.28}, "barrier_eV": {"r²SCAN": 0.62, "HSE06": 0.65, "DD-PBE0": 0.64, "HISS": 0.65, "HSE06, relaxed": 0.65}, "barrier's_range_across_methods": {"eV": 0.03, "percent_of_their_mean": 4}, "zero-point_change_eV": 0.0, "rates": {"100 °C": {"prefactor_THz": 2.4, "log10_of_the_rate_per_second": {"r²SCAN": 4.0, "HSE06": 3.6, "DD-PBE0": 3.7, "HISS": 3.6, "HSE06, relaxed": 3.6}, "range_in_decades": 0.4}, "250 °C": {"prefactor_THz": 2.5, "log10_of_the_rate_per_second": {"r²SCAN": 6.4, "HSE06": 6.1, "DD-PBE0": 6.2, "HISS": 6.1, "HSE06, relaxed": 6.1}, "range_in_decades": 0.3}, "400 °C": {"prefactor_THz": 2.5, "log10_of_the_rate_per_second": {"r²SCAN": 7.7, "HSE06": 7.5, "DD-PBE0": 7.6, "HISS": 7.5, "HSE06, relaxed": 7.5}, "range_in_decades": 0.2}}}, {"hop": "F moves to another place", "its_move_Å": 3.76, "its_metals": {"kept": "none", "lost": "Ga2", "gained": "Ga2Zn"}, "saddles_on_the_way": 6, "film's_change": {"furthest_move": "F by 3.76 Å", "move_over_0.5_Å": "1 F and 3 O", "bonds_broken": "1 Ga–O and 2 Zn–O", "bonds_made": "1 Zn–O"}, "saddle": {"its_unstable_mode_moves_most": "F", "its_anions": [{"atom": "F", "its_metals_(and_how_many_O_each_has)": "Zn at 1.89 Å (3 O), Ga at 2.07 Å (4 O)", "Bader_charge_e": -0.81}], "atoms_within_3.5_Å_of_the_moving_F_xyz": "F 0.00 0.00 0.00; Zn -1.17 -1.49 -0.11; Ga 1.05 1.19 -1.33; O 1.13 1.99 0.34; Zn 1.38 0.99 1.99; O 1.13 -0.42 -2.33; O 0.31 -2.67 -0.34; Ga -1.35 2.36 -0.31; O -0.60 1.87 -1.96; O -0.06 0.03 2.92; O -2.19 -1.03 -1.72; O -2.69 -1.03 0.96; O -2.09 1.81 1.32; Ga 1.12 -2.27 -1.93", "imaginary_wavenumber_cm⁻¹": 103}, "end": {"it_is": "a fluoride ion", "its_anions": [{"atom": "F", "its_metals_(and_how_many_O_each_has)": "Zn at 1.94 Å (3 O), Ga at 1.95 Å (4 O), Ga at 2.34 Å (4 O)", "Bader_charge_e": -0.8}]}, "end_over_the_start_eV": {"r²SCAN": 0.21, "HSE06": 0.15, "DD-PBE0": 0.1, "HISS": -0.05, "HSE06, relaxed": 0.15}, "barrier_eV": {"r²SCAN": 0.66, "HSE06": 0.65, "DD-PBE0": 0.63, "HISS": 0.58, "HSE06, relaxed": 0.64}, "barrier's_range_across_methods": {"eV": 0.07, "percent_of_their_mean": 12}, "zero-point_change_eV": 0.04, "rates": {"100 °C": {"prefactor_THz": 0.76, "log10_of_the_rate_per_second": {"r²SCAN": 3.0, "HSE06": 3.1, "DD-PBE0": 3.4, "HISS": 4.0, "HSE06, relaxed": 3.2}, "range_in_decades": 1.0}, "250 °C": {"prefactor_THz": 0.93, "log10_of_the_rate_per_second": {"r²SCAN": 5.6, "HSE06": 5.7, "DD-PBE0": 5.9, "HISS": 6.3, "HSE06, relaxed": 5.8}, "range_in_decades": 0.7}, "400 °C": {"prefactor_THz": 1.0, "log10_of_the_rate_per_second": {"r²SCAN": 7.1, "HSE06": 7.1, "DD-PBE0": 7.3, "HISS": 7.6, "HSE06, relaxed": 7.2}, "range_in_decades": 0.6}}}], "barriers_of_the_other_hops_that_were_found,_in_r²SCAN_at_the_lower_cutoff_eV": [1.31, 1.52], "notes": ["It also shifts to and from a neighbouring place, over less than 0.2 eV and with too low a barrier back to count as a hop.", "While its hops were searched, it settled 0.08 eV under the first search's lowest form, in r²SCAN, and they start from there."]}], "note_on_the_runs": "A run of rough relaxations has up to four, with the time of all and the steps of the longest.", "run_times": ["rough r²SCAN relaxations of a search, in our DFT code, 18 runs (169 atoms): 123 to 2,266 s each on 4 vCPUs (AMD EPYC, Intel Xeon).", "rough r²SCAN bands, with their saddles and descents, in our DFT code, 42 runs (169 atoms): 231 to 7,034 s each on 4 vCPUs (AMD EPYC, Intel Xeon).", "r²SCAN saddle search and single point, in our DFT code, 2 runs (169 atoms): 296 to 842 s each on 8 vCPUs (AMD EPYC, Intel Xeon).", "single points in HSE06, DD-PBE0, HISS, with the search for lower states, in our DFT code, 4 runs (169 atoms): 48 to 61 s each on one H100.", "HSE06 saddle search and single point, in our DFT code, 2 runs (169 atoms): 30 to 33 s each on one H100.", "r²SCAN relaxation and single point, in our DFT code, 2 runs (169 atoms): 511 to 598 s each on 8 vCPUs (Intel Xeon).", "HSE06 relaxation and single point, in our DFT code, 2 runs (169 atoms): 23 to 29 s each on one H100.", "the whole cell's rough r²SCAN force constants, by finite differences, in our DFT code, 3 runs (169 atoms): 214 to 237 s each on one H100."]}